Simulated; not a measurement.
{"material": "Fm-3m PbS(111) on R-3m Sb₂Te₂Se(0001)", "family": "junctions of semiconductors and insulators", "design": {"substrate": "Sb2Te2Se", "film": "PbS", "fit": 1}, "method": "One abrupt interface between two stoichiometric slabs in vacuum, at 0 K, with the film strained to the substrate. Indices are on the axes of each space group's standard setting. Each crystal was relaxed beforehand in r²SCAN+rVV10 in VASP. The learned potential PET-MAD ranked its faces and endings, and with D3 chose the arrangement, and but for magnetic metals and some other magnets set the film's thinning and inner displacements and each slab's far face, which DFT holds as they are. r²SCAN+rVV10 in our DFT code (PAW, 480 eV, dipole correction) relaxed up to 6 Å on each side of the interface, and the same atoms of each slab alone, for up to three pairs of endings. The values are those of the pair with the highest work of separation less the cost of its two cuts, which is the potential's less what the bare slabs gain in DFT. Band edges are those of the unstrained bulk crystals in HSE06, plus any spin–orbit shift, lined up by the atoms' potentials in each slab's middle, and followed to the interface along any field there. The spin–orbit shifts of Sb₂Te₂Se and PbS are HSE06's own, on that build. They're how far the whole zone's edges move, against the mean potential, when the coupling is turned on.", "check_against_measurements": {"summary": "The valence offsets were compared with published measurements on 103 pairs, whatever face was measured, and the conduction offsets on 40, many of them derived from measured gaps. They were 0.91 and 0.93 eV off (root mean square). Half of the valence offsets were within 0.38 eV, but 19 missed by over 1 eV, and the worst by 3.9 eV. Sorted afterwards, those with a face that is said to be made neutral by a partly filled plane, or with a warning of a field, did no better than predicting no change, and those with a gap of over 6 eV were about 1.2 eV off. The work and the dipole are unchecked. About a fifth of the library was added after this comparison: most of its magnets, ordered alloys and semimetals, every crystal of over 24 atoms, and those with Pr, Nd or a noble gas.", "properties": {"valence offset": {"bar": "missed, with a mean error in a change of 0.92 eV, against a bar of 0.35 and 1.76 for predicting no change", "least_change_taken_as_resolved": "0.95 eV"}, "conduction offset": {"bar": "missed, with a mean error in a change of 0.70 eV, against a bar of 0.35 and 1.42 for predicting no change", "least_change_taken_as_resolved": "0.95 eV"}}}, "known_limit": "Our DFT code often warns that a k-mesh, which is shifted off Γ, lacks the crystal's symmetry. For 107 bulk crystals with that warning, the HSE06 gaps were within 0.1 eV of VASP's. Its effect on the slabs is untested.", "warnings": ["Nothing tests how far the two crystals would react in time, or whether this interface could be grown. Other faces, endings or oxygen contents can give very different values."], "caution": "Some of these results are doubtful; see the notes after them.", "substrate": {"formula": "Sb2Te2Se", "space_group": "R-3m", "lattice_lengths_A": [4.199, 4.199, 30.421], "face": "(0001)", "cells_in_the_ending": 1, "outer_planes_before_relaxing": "Te, Sb at 1.7 Å", "on_the_relaxed_bare_face": "each element's outermost atom lies at a depth of 0.0 Å for Te, 1.7 Å for Sb and 3.5 Å for Se", "hse06_gap_eV": null, "r2scan_rvv10_gap_without_spin_orbit_coupling_eV": 0.17, "spin_orbit_coupling_included": true, "bare_ionisation_energy_eV": null, "bare_electron_affinity_eV": null}, "film": {"formula": "PbS", "space_group": "Fm-3m", "lattice_lengths_A": [5.944, 5.944, 5.944], "face": "(111)", "cells_in_the_ending": 2, "outer_planes_before_relaxing": "Pb, S₂ at 1.7 Å", "on_the_relaxed_bare_face": "each element's outermost atom lies at a depth of 0.0 Å for Pb and 1.3 Å for S", "note": "The lattice lengths are the unstrained crystal's, and the bare levels the strained film's.", "hse06_gap_eV": 0.3, "r2scan_rvv10_gap_without_spin_orbit_coupling_eV": 0.59, "spin_orbit_coupling_included": true, "bare_ionisation_energy_eV": 4.01, "bare_electron_affinity_eV": 3.7}, "fit": "2 cells of PbS(111) on 2 of Sb₂Te₂Se(0001), with [10-1] along [1-210], in 30.5 Å² and 58 atoms; the film is strained by −0.1% and −0.1% in the plane and +0.1% along its normal", "values": {"valence_offset_eV": null, "conduction_offset_eV": null, "work_of_separation_J_per_m2": 0.29, "shortest_distance_across_A": 3.61, "interface_dipole_eV": -0.09, "alignment": null}, "standard_errors": {"valence_offset_eV": null, "conduction_offset_eV": null, "interface_dipole_eV": 0.2}, "definitions": {"valence_offset_eV": "The film's valence edge less the substrate's.", "conduction_offset_eV": "The film's conduction edge less the substrate's.", "work_of_separation_J_per_m2": "The energy to part the interface into two relaxed slabs, with the film still strained.", "shortest_distance_across_A": "The shortest distance between an atom of the substrate and one of the film.", "interface_dipole_eV": "How far joining raises the film's levels against the substrate's, from where a common vacuum level puts them.", "standard_errors": "Rough allowances for tied endings, a field in a slab, charge in r²SCAN's bands or a semimetal's gap on the k-mesh. They aren't statistical, and leave out the method's own error."}, "search": ["the learned potential PET-MAD, with D3's dispersion, relaxed 32 placings, and has a work of separation of 0.34 J/m² for this one", "Sb₂Te₂Se ends, before relaxing and in one cell of its face, in Te, Sb at 1.7 Å", "PbS(111) is made neutral by a partly filled outer plane, and ends, before relaxing and in 2 cells of its face, in Pb, S₂ at 1.7 Å"], "other_endings": [], "bonding": "shortest distance across 3.61 Å (Pb–Te, the film's atom first); contacts within 1.17 times their covalent radii and 0.7 Å of both atoms' shortest: none", "structure": {"cell_A": [[4.199, 0.0, 0.0], [0.0, 7.273, 0.0], [0.0, 0.0, 67.2]], "symbols": "Te Sb Se Sb Te Te Sb Se Sb Te Te Sb Se Sb Te Te Sb Se Sb Te Te Sb Se Sb Te Te Sb Se Sb Te Pb S S Pb Pb S S Pb Pb S S Pb Pb S S Pb Pb S S Pb Pb S S Pb Pb S S Pb", "substrate_atoms": 30, "positions_from_the_learned_potential_A": [[2.1, 3.64, 6.88], [2.1, 1.21, 8.6], [0.01, 2.43, 10.4], [2.1, 3.64, 12.19], [2.1, 1.21, 13.93], [4.2, 2.42, 17.04], [0.0, 0.0, 18.77], [2.1, 1.21, 20.55], [4.2, 2.42, 22.33], [0.0, 0.0, 24.07], [2.1, 1.21, 27.18], [0.0, 2.42, 28.91], [4.19, 0.01, 30.71], [2.09, 1.24, 32.47], [4.19, 2.4, 34.24], [0.0, 7.27, 6.88], [0.0, 4.85, 8.6], [2.11, 6.06, 10.4], [4.2, 7.27, 12.19], [0.0, 4.85, 13.93], [2.1, 6.06, 17.04], [2.1, 3.64, 18.77], [-0.0, 4.85, 20.55], [2.1, 6.06, 22.33], [2.1, 3.64, 24.07], [4.2, 4.85, 27.18], [2.1, 6.06, 28.91], [2.09, 3.63, 30.74], [4.19, 4.82, 32.51], [2.09, 6.09, 34.21], [4.18, 2.26, 60.32], [2.08, 3.48, 59.02], [4.18, 0.14, 58.8], [2.08, 1.19, 57.17], [4.18, 4.87, 57.16], [4.18, 2.53, 55.39], [2.08, 6.0, 55.49], [4.18, 0.02, 53.71], [2.08, 3.66, 53.71], [2.08, 1.23, 51.99], [4.18, 4.87, 51.99], [2.08, 6.08, 50.27], [4.18, 2.45, 50.27], [4.18, 0.02, 48.55], [2.08, 3.66, 48.55], [4.18, 4.87, 46.83], [2.08, 1.23, 46.83], [2.08, 6.08, 45.12], [4.18, 2.45, 45.12], [2.08, 3.66, 43.4], [4.18, 0.02, 43.4], [4.18, 4.8, 41.76], [2.08, 1.3, 41.69], [4.18, 2.42, 39.94], [2.08, 6.14, 39.93], [2.08, 3.76, 38.22], [4.18, 7.22, 38.33], [4.18, 4.99, 36.86]], "relaxed_positions_A": [[2.1, 3.64, 6.88], [2.1, 1.21, 8.6], [0.01, 2.43, 10.4], [2.1, 3.64, 12.19], [2.1, 1.21, 13.93], [4.2, 2.42, 17.04], [0.0, 0.0, 18.77], [2.1, 1.21, 20.55], [4.2, 2.42, 22.33], [0.0, 0.0, 24.07], [2.1, 1.21, 27.18], [0.0, 2.42, 28.91], [4.2, 0.0, 30.7], [2.1, 1.22, 32.48], [4.2, 2.4, 34.24], [0.0, 7.27, 6.88], [0.0, 4.85, 8.6], [2.11, 6.06, 10.4], [4.2, 7.27, 12.19], [0.0, 4.85, 13.93], [2.1, 6.06, 17.04], [2.1, 3.64, 18.77], [0.0, 4.85, 20.55], [2.1, 6.06, 22.33], [2.1, 3.64, 24.07], [4.2, 4.85, 27.18], [2.1, 6.06, 28.91], [2.1, 3.63, 30.71], [4.2, 4.82, 32.49], [2.1, 6.07, 34.21], [4.19, 2.25, 60.34], [2.09, 3.47, 59.03], [4.19, 0.13, 58.82], [2.09, 1.18, 57.19], [4.19, 4.86, 57.18], [4.19, 2.52, 55.41], [2.09, 5.99, 55.51], [4.18, 0.01, 53.73], [2.08, 3.65, 53.73], [2.08, 1.22, 52.01], [4.18, 4.86, 52.01], [2.08, 6.07, 50.29], [4.18, 2.44, 50.29], [4.18, 0.01, 48.57], [2.08, 3.65, 48.57], [4.18, 4.86, 46.85], [2.08, 1.22, 46.85], [2.08, 6.07, 45.13], [4.18, 2.44, 45.13], [2.08, 3.65, 43.42], [4.18, 0.01, 43.42], [4.18, 4.8, 41.73], [2.08, 1.27, 41.67], [4.18, 2.43, 40.01], [2.08, 6.15, 39.96], [2.09, 3.72, 38.22], [4.18, 7.22, 38.32], [4.18, 4.97, 36.94]], "largest_force_eV_per_A": 0.02}, "notes_on_the_results": {"warnings": ["Over the whole zone, and with spin–orbit coupling, HSE06 leaves Sb₂Te₂Se next to no gap, so it has no band edges to line up.", "PbS's bare levels, and so the dipole, are those of its partly filled plane, and may be far from a real surface's. So may the line-up, where the crystals hardly bond.", "Spin–orbit coupling may close or invert PbS's gap, so its edges may be out by a few tenths of an eV.", "The comparison with measurements had no search of the whole zone, and took every spin–orbit shift from r²SCAN, so it doesn't test how the edges of PbS are found here."], "why_null": "Values of hse06_gap_eV, bare_ionisation_energy_eV, bare_electron_affinity_eV, valence_offset_eV, conduction_offset_eV and alignment that aren't known to be sound are left out."}, "run_times": ["structure search with the learned potential PET-MAD and D3 (58 atoms): 91 s on 16 vCPUs (AMD EPYC).", "r²SCAN+rVV10 potentials and edges of a bulk crystal in our DFT code, 2 runs (2 to 5 atoms): 5 to 9 s each on 16 vCPUs (AMD EPYC).", "HSE06 band edges of a bulk crystal in our DFT code, 2 runs (2 to 5 atoms): 8 to 10 s each on 16 vCPUs (AMD EPYC).", "r²SCAN+rVV10 relaxation of a slab in our DFT code, 3 runs (28 to 58 atoms): 23 to 127 s each on 16 vCPUs (AMD EPYC, Intel Xeon).", "r²SCAN+rVV10 single point of a slab in our DFT code, 3 runs (28 to 58 atoms): 47 to 111 s each on 16 vCPUs (Intel Xeon).", "HSE06 band edges of Sb₂Te₂Se, at listed points and over the zone, in our DFT code (5 atoms): 17 s on 16 vCPUs (AMD EPYC).", "HSE06 band edges of Sb₂Te₂Se over the zone, without and with spin–orbit coupling, each started from r²SCAN, in our DFT code (5 atoms): 66 s on 16 vCPUs (Intel Xeon).", "HSE06 band edges of PbS, at listed points and over the zone, in our DFT code (2 atoms): 9 s on 16 vCPUs (AMD EPYC).", "HSE06 band edges of PbS over the zone, without and with spin–orbit coupling, each started from r²SCAN, in our DFT code (2 atoms): 54 s on 16 vCPUs (Intel Xeon)."]}